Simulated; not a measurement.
{"property": "how strain changes a point defect's energies", "host": "3C-SiC", "formula": "SiC", "defect": "C on a site of Si paired with C on a site of Si", "symbol": "C_Si–C_Si", "method": "Plane-wave PAW DFT, in a supercell of 256 sites with one k-point away from Γ, Gaussian smearing of 0.01 eV and no symmetry, at 0 K and without vibrations, dispersion or spin–orbit coupling. Each charge starts from its own lowest site, structure and spin, which a search of many sites, rebonded shapes and random moves had found in r²SCAN and HSE06, without strain and with an older build. HSE06 relaxed the atoms to 0.005 eV/Å without strain, and to 0.01 at each strain of the series. DD-r²SCAN and r²SCAN each moved the atoms again, without strain. Each method has its own lattice and elastic constants, and its cutoff's middle is 390 eV in HSE06, 450 eV in DD-r²SCAN and 450 eV in r²SCAN. DD-r²SCAN is a dielectric-dependent global hybrid on r²SCAN, whose 15.3% of exact exchange is the inverse of r²SCAN's optical permittivity. G₀W₀ gives only the slope of the host's gap, on r²SCAN's orbitals and lattice and among 6×6×6 k-points. Each relaxed cell was searched for lower electronic states, with an open shell's net spin held. A strained one starts from the unstrained structure and magnetic order, so another form may come lower under strain. Dipoles come from the stress less the perfect supercell's, averaged over the defect's own symmetry. Charged formation energies have Kumagai and Oba's correction, with r²SCAN's static permittivity and its slope in the strain. Their dipoles take the band edge's own slope, in place of the program's estimated offset.", "known_error": "Against measurements, and as a share of their mean size, HSE06 missed the volumes of 12 dopants in Si, Ge, GaAs and diamond by 20% on average, the pressure shifts of 16 levels in Si, Ge, GaAs and InP by 19%, and the traceless dipoles of 6 defects in Si and diamond by 26%, with every clear sign right. Most of those levels' shifts are largely the band's own. No other host was checked, and so no oxide or nitride.", "definitions": "Strain and stress are positive in tension. The conventional cell's a lies along x and its b in the plane of x and y, and tensors are listed as xx, yy, zz, yz, xz and xy. The elastic dipole is minus the formation energy's slope in the strain, with the atoms' chemical potentials fixed. The relaxation volume is that energy's slope in the pressure, where 1 Å³ is 6.24 meV/GPa. It's the crystal's change of volume at a fixed number of sites. An atom's listed neighbours are only its nearest, and may leave out bonds that are over about a tenth longer. A charged defect's values depend on where its electrons go, and have the Fermi level tied to the valence band's top unless they name the conduction band. Where a strain splits either edge, dipoles and slopes take its mean, while the series takes the highest valence state and the lowest conduction one. Under biaxial strain the crystal is a film on the named plane with a free face, and under uniaxial stress a bar along the named direction with free sides, both by linear elasticity. Slopes are for the printed orientation under each equivalent plane or direction. The series takes at each sign the one that lowers the energy most, as if the defect could turn. Each charge is oriented and turned by itself, so the difference of two charges' printed slopes needn't be a level's.", "notes": ["At the charge 0: In the search this pair lay above its separated parts at every Fermi level, so it isn't bound, and would last only while they can't move."], "host_crystal": {"space_group": "F-43m", "a_b_c_Å": {"HSE06": [4.349, 4.349, 4.349], "DD-r²SCAN": [4.344, 4.344, 4.344], "r²SCAN": [4.357, 4.357, 4.357]}, "volume_per_atom_Å3": {"HSE06": 10.28, "DD-r²SCAN": 10.25, "r²SCAN": 10.34}, "bulk_modulus_GPa": {"HSE06": 232, "DD-r²SCAN": 235, "r²SCAN": 226}, "elastic_constants_in_HSE06_GPa": {"C11": 416, "C12": 140, "C44": 259}, "band_gap_eV": {"HSE06": 2.22, "DD-r²SCAN": 2.6, "r²SCAN": 1.72}, "gap_under_pressure_meV_per_GPa": {"HSE06": -2.6, "DD-r²SCAN": -1.9, "r²SCAN": -2.8, "G₀W₀": -0.7}, "dipole_to_add_per_unit_charge_for_the_conduction_band_in_HSE06_eV": [-0.6, -0.6, -0.6, 0.0, 0.0, 0.0]}, "states": [{"charge": 2, "net_spin_μB": 0, "structure_in_HSE06": {"point_group_within_0.04_Å": "m", "in_words": "One C has 3 C at 1.46 to 1.59 Å, and lies 0.17 Å from a site of Si, which in the perfect crystal has 4 neighbours at a mean 1.88 Å. One C has 3 C at 1.51 Å, and lies 0.49 Å from a site of Si, which in the perfect crystal has 4 neighbours at a mean 1.88 Å. The host's other largest moves are C by 0.77 Å.", "nearest_atoms_Å": ["C 0.06 1.22 1.22", "C -0.06 -1.22 -1.22", "C 1.32 0.69 0.69", "C 1.11 -1.90 -1.90", "C -0.74 -0.04 -1.89", "C -0.74 -1.89 -0.04", "C -0.78 2.19 0.28", "C -0.78 0.28 2.19"]}, "Bader_charges_and_volumes_in_HSE06": "C +0.05 e and 7.0 Å³; C +0.01 e and 8.1 Å³; the perfect host's C -2.86 e and 16.3 Å³; the perfect host's Si +2.86 e and 4.3 Å³", "elastic_dipole_eV": {"HSE06": [-18.4, -23.6, -23.6, 3.3, 8.5, 8.5], "DD-r²SCAN": [-19.3, -22.5, -22.5, 4.3, 8.0, 8.0], "r²SCAN": [-19.6, -20.8, -20.8, 4.7, 6.9, 6.9]}, "relaxation_volume_Å3": {"HSE06": -15.1, "DD-r²SCAN": -14.6, "r²SCAN": -14.4}, "relaxation_volume_with_the_Fermi_level_at_the_conduction_band_Å3": {"HSE06": -15.9, "DD-r²SCAN": -15.2, "r²SCAN": -15.3}, "slopes_of_the_formation_energy": {"meV_per_%_of_biaxial_strain": {"(0 0 1), (0 1 0)": {"HSE06": 261, "DD-r²SCAN": 271, "r²SCAN": 270}, "(1 0 0)": {"HSE06": 349, "DD-r²SCAN": 323, "r²SCAN": 289}}, "meV_per_%_of_strain_under_uniaxial_stress": {"[1 1 0], [1 0 1]": {"HSE06": 58, "DD-r²SCAN": 69, "r²SCAN": 78}, "[1 -1 0], [1 0 -1]": {"HSE06": 218, "DD-r²SCAN": 219, "r²SCAN": 208}, "[0 1 1]": {"HSE06": 153, "DD-r²SCAN": 131, "r²SCAN": 109}, "[0 1 -1]": {"HSE06": 216, "DD-r²SCAN": 212, "r²SCAN": 197}}}}, {"charge": 1, "net_spin_μB": 1, "structure_in_HSE06": {"point_group_within_0.04_Å": "m", "in_words": "One C has 4 C at 1.56 to 1.67 Å, and lies on a site of Si, which in the perfect crystal has 4 neighbours at a mean 1.88 Å. One C has 3 C at 1.52 Å, and lies 0.45 Å from a site of Si, which in the perfect crystal has 4 neighbours at a mean 1.88 Å. The host's other largest moves are C by 0.42 Å. The largest moments, in μB, are 0.53 on C.", "nearest_atoms_Å": ["C 0.13 1.24 1.24", "C -0.13 -1.24 -1.24", "C 1.01 -1.94 -1.94", "C -0.84 -0.08 -1.94", "C -0.84 -1.94 -0.08", "C 1.18 0.41 0.41", "C -0.83 2.16 0.25", "C -0.83 0.25 2.16", "C 1.09 2.20 2.20"]}, "Bader_charges_and_volumes_in_HSE06": "C +0.10 e and 6.9 Å³; C +0.02 e and 7.7 Å³", "elastic_dipole_eV": {"HSE06": [-25.6, -21.7, -21.7, 7.0, 5.3, 5.3], "DD-r²SCAN": [-25.3, -21.3, -21.3, 7.1, 5.5, 5.5], "r²SCAN": [-24.3, -20.6, -20.6, 6.6, 5.2, 5.2]}, "relaxation_volume_Å3": {"HSE06": -15.9, "DD-r²SCAN": -15.5, "r²SCAN": -15.4}, "relaxation_volume_with_the_Fermi_level_at_the_conduction_band_Å3": {"HSE06": -16.3, "DD-r²SCAN": -15.8, "r²SCAN": -15.9}, "slopes_of_the_formation_energy": {"meV_per_%_of_biaxial_strain": {"(0 0 1), (0 1 0)": {"HSE06": 326, "DD-r²SCAN": 327, "r²SCAN": 316}, "(1 0 0)": {"HSE06": 262, "DD-r²SCAN": 261, "r²SCAN": 254}}, "meV_per_%_of_strain_under_uniaxial_stress": {"[1 1 0], [1 0 1]": {"HSE06": 123, "DD-r²SCAN": 122, "r²SCAN": 119}, "[1 -1 0], [1 0 -1]": {"HSE06": 223, "DD-r²SCAN": 225, "r²SCAN": 217}, "[0 1 1]": {"HSE06": 73, "DD-r²SCAN": 72, "r²SCAN": 73}, "[0 1 -1]": {"HSE06": 204, "DD-r²SCAN": 205, "r²SCAN": 197}}}}, {"charge": 0, "net_spin_μB": 0, "structure_in_HSE06": {"point_group_within_0.04_Å": "mm2", "in_words": "One C has 4 C at 1.65 to 1.73 Å, and lies on a site of Si, which in the perfect crystal has 4 neighbours at a mean 1.88 Å. A second has the same distances.", "nearest_atoms_Å": ["C -1.04 0.00 1.04", "C 1.04 0.00 -1.04", "C 0.12 0.94 -2.04", "C -0.12 0.94 2.04", "C -2.04 0.94 0.12", "C 2.04 0.94 -0.12", "C 2.02 -0.99 -2.02", "C -2.02 -0.99 2.02", "C 0.00 -0.90 0.00"]}, "Bader_charges_and_volumes_in_HSE06": "C +0.07 e and 7.2 Å³; C +0.07 e and 7.2 Å³", "elastic_dipole_eV": {"HSE06": [-29.3, -27.6, -29.3, 0.0, 0.4, 0.0], "DD-r²SCAN": [-28.7, -27.1, -28.7, 0.0, 0.2, 0.0], "r²SCAN": [-27.5, -26.1, -27.5, 0.0, 0.1, 0.0]}, "relaxation_volume_Å3": {"HSE06": -19.8, "DD-r²SCAN": -19.2, "r²SCAN": -19.1}, "slopes_of_the_formation_energy": {"meV_per_%_of_biaxial_strain": {"(0 0 1), (1 0 0)": {"HSE06": 371, "DD-r²SCAN": 370, "r²SCAN": 358}, "(0 1 0)": {"HSE06": 400, "DD-r²SCAN": 396, "r²SCAN": 382}}, "meV_per_%_of_strain_under_uniaxial_stress": {"[1 1 0], [1 -1 0], [0 1 1], [0 1 -1]": {"HSE06": 196, "DD-r²SCAN": 196, "r²SCAN": 190}, "[1 0 -1]": {"HSE06": 215, "DD-r²SCAN": 212, "r²SCAN": 204}, "[1 0 1]": {"HSE06": 208, "DD-r²SCAN": 208, "r²SCAN": 202}}}}], "levels": [{"transition": "(+2/+1)", "notes": ["In r²SCAN it lies outside the gap."], "above_the_valence_band_eV": {"HSE06": 0.19, "DD-r²SCAN": 0.2, "r²SCAN": -0.21}, "growth_of_its_distance_from_the_valence_band_meV_per_GPa": {"HSE06": -5, "DD-r²SCAN": -5, "r²SCAN": -6}, "growth_of_its_distance_from_the_conduction_band_meV_per_GPa": {"HSE06": 2, "DD-r²SCAN": 3, "r²SCAN": 4}}, {"transition": "(+1/0)", "above_the_valence_band_eV": {"HSE06": 0.21, "DD-r²SCAN": 0.44, "r²SCAN": 0.0}, "growth_of_its_distance_from_the_valence_band_meV_per_GPa": {"HSE06": -25, "DD-r²SCAN": -23, "r²SCAN": -23}, "growth_of_its_distance_from_the_conduction_band_meV_per_GPa": {"HSE06": 22, "DD-r²SCAN": 22, "r²SCAN": 20}}], "agreement_of_the_methods": "Each of the defect's volumes and slopes has 3 methods. Of the 25 that aren't close to zero, they agree on every sign, and their range is a median 4% of the largest size. They agree on the order of the charges' volumes.", "series_in_HSE06": {"hydrostatic_pressure": {"volume_change_%": [-1.5, 0.0, 1.5], "pressure_GPa": [3.59, 0.0, -3.38], "band_gap_eV": [2.214, 2.224, 2.232], "charge_+2": {"change_in_formation_energy_meV": [-334, 0, 318], "the_same_at_the_conduction_band_meV": [-353, 0, 335], "mean_distance_from_C_to_its_3_nearest_C_Å": [1.525, 1.53, 1.536]}, "charge_+1": {"change_in_formation_energy_meV": [-351, 0, 336], "the_same_at_the_conduction_band_meV": [-361, 0, 344], "mean_distance_from_C_to_its_4_nearest_C_Å": [1.629, 1.637, 1.646], "mean_distance_from_C_to_its_3_nearest_C_Å": [1.518, 1.523, 1.528]}, "charge_0": {"change_in_formation_energy_meV": [-438, 0, 423], "mean_distance_from_C_to_its_4_nearest_C_Å": [1.67, 1.68, 1.69]}, "(+2/+1)_above_the_valence_band_eV": [0.171, 0.188, 0.206], "(+1/0)_above_the_valence_band_eV": [0.126, 0.214, 0.301], "notes": ["At -1.5%, the two levels of the charge +1 are in reverse order, so it isn't stable at any Fermi level there."]}, "biaxial_strain_on_(0 0 1)_unless_another_is_named": {"strain_%": [-2.0, -1.0, 0.0, 1.0, 2.0], "stress_GPa": [-9.89, -4.78, 0.0, 4.47, 8.65], "volume_change_per_unit_strain": 1.33, "band_gap_eV": [2.02, 2.123, 2.224, 2.052, 1.89], "rise_of_the_valence_top_beyond_its_mean_slope_meV": [89, 42, 0, 77, 153], "what_spin–orbit_coupling_would_add_to_that_rise_meV": [-1, -1, 0, -5, -6], "charge_+2": {"plane": ["(1 0 0)", "(1 0 0)", null, "(0 0 1)", "(0 0 1)"], "change_in_formation_energy_meV": [-639, -300, 0, 393, 748], "the_same_at_the_conduction_band_meV": [-1046, -501, 0, 50, 80], "mean_distance_from_C_to_its_3_nearest_C_Å": [1.507, 1.518, 1.53, 1.53, 1.527]}, "charge_+1": {"plane": ["(0 0 1)", "(0 0 1)", null, "(1 0 0)", "(1 0 0)"], "change_in_formation_energy_meV": [-606, -294, 0, 328, 634], "the_same_at_the_conduction_band_meV": [-809, -395, 0, 156, 301], "mean_distance_from_C_to_its_4_nearest_C_Å": [1.621, 1.629, 1.637, 1.643, 1.649], "mean_distance_from_C_to_its_3_nearest_C_Å": [1.514, 1.519, 1.523, 1.527, 1.53]}, "charge_0": {"plane": ["(0 1 0)", "(0 1 0)", null, "(0 0 1)", "(0 0 1)"], "change_in_formation_energy_meV": [-820, -405, 0, 368, 728], "mean_distance_from_C_to_its_4_nearest_C_Å": [1.66, 1.67, 1.68, 1.688, 1.696]}, "(+2/+1)_above_the_valence_band_eV": [0.222, 0.194, 0.188, 0.123, 0.075], "(+1/0)_above_the_valence_band_eV": [-0.001, 0.103, 0.214, 0.253, 0.307], "notes": ["At -2% and -1%, the two levels of the charge +1 are in reverse order, so it isn't stable at any Fermi level there.", "At -2%, (+1/0) lies in the valence band, so the charge +1 isn't stable in the gap there, though the supercell holds it."]}, "uniaxial_stress_along_[1 1 0]_unless_another_is_named": {"strain_%": [-1.0, 0.0, 1.0], "stress_GPa": [-5.02, 0.0, 4.76], "volume_change_per_unit_strain": 0.7, "band_gap_eV": [2.122, 2.224, 2.128], "rise_of_the_valence_top_beyond_its_mean_slope_meV": [70, 0, 40], "what_spin–orbit_coupling_would_add_to_that_rise_meV": [-6, 0, -4], "charge_+2": {"direction": ["[1 -1 0]", null, "[1 1 0]"], "change_in_formation_energy_meV": [-81, 0, 116], "the_same_at_the_conduction_band_meV": [-284, 0, -75], "mean_distance_from_C_to_its_3_nearest_C_Å": [1.526, 1.53, 1.524]}, "charge_+1": {"direction": ["[1 -1 0]", null, "[0 1 1]"], "change_in_formation_energy_meV": [-155, 0, 103], "the_same_at_the_conduction_band_meV": [-257, 0, 8], "mean_distance_from_C_to_its_4_nearest_C_Å": [1.633, 1.637, 1.639], "mean_distance_from_C_to_its_3_nearest_C_Å": [1.519, 1.523, 1.523]}, "charge_0": {"direction": ["[1 0 -1]", null, "[1 1 0]"], "change_in_formation_energy_meV": [-220, 0, 193], "mean_distance_from_C_to_its_4_nearest_C_Å": [1.674, 1.68, 1.684]}, "(+2/+1)_above_the_valence_band_eV": [0.114, 0.188, 0.176], "(+1/0)_above_the_valence_band_eV": [0.149, 0.214, 0.303]}}, "run_times": ["HSE06 relaxation and search for lower states of the perfect supercell, in the DFT code (256 atoms): 32 s on one H200.", "HSE06 relaxation and search for lower states, in the DFT code, 3 runs (256 atoms): 26 to 28 s each on one H100.", "HSE06 relaxations and searches for lower states under strain of the perfect supercell, in the DFT code, 6 runs (256 atoms): 43 to 83 s each on one H200.", "HSE06 relaxations and searches for lower states under strain of the perfect supercell, in the DFT code, 2 runs (256 atoms): 42 to 48 s each on one H100.", "HSE06 relaxations and searches for lower states under strain, in the DFT code, 3 runs (256 atoms): 146 to 200 s each on one H100.", "DD-r²SCAN relaxation and search for lower states of the perfect supercell, in the DFT code (256 atoms): 35 s on one H200.", "DD-r²SCAN relaxation and search for lower states, in the DFT code, 3 runs (256 atoms): 33 to 39 s each on one H100.", "r²SCAN relaxation and search for lower states of the perfect supercell, in the DFT code (256 atoms): 128 s on 8 vCPUs (AMD EPYC).", "r²SCAN relaxation and search for lower states, in the DFT code, 3 runs (256 atoms): 318 to 1,134 s each on 8 vCPUs (Intel Xeon)."]}